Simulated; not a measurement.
{"formula": "YRh2P", "space_group": "Cmcm", "property": "electric field gradients and quadrupole couplings", "method": {"name": "r²SCAN", "program": "dft", "known_error": "In our tests on 74 crystals, 83 quadrupole couplings of various elements lay typically 10% from the measured ones, and within 25% four times in five, though small ones can be far off."}, "notes": ["The gradients are for atoms at rest. Vzz is the tensor's principal value of largest size. A site's number counts its element's sites in the structure's order."], "caution": "Some of these results are doubtful; see the notes after them.", "structure": {"cell": {"a": 3.898, "b": 17.712, "c": 3.938}, "sites": [["Y", "4c", 0, 0.1007, 0.25], ["Rh", "4c", 0, 0.453, 0.25], ["Rh", "4c", 0, 0.7499, 0.25], ["P", "4c", 0, 0.3265, 0.25]], "relaxed_in": "r²SCAN", "starting_structure": "a guess, made by putting other elements into another crystal's structure, and relaxing or resizing it with learned potentials"}, "values": {"sites": {"Y": {"Vzz_1e21_V_per_m2": -3.35, "asymmetry": 0.5}, "Rh1": {"Vzz_1e21_V_per_m2": -8.56, "asymmetry": 0.55}, "Rh2": {"Vzz_1e21_V_per_m2": 1.41, "asymmetry": 0.97}, "P": {"Vzz_1e21_V_per_m2": -4.11, "asymmetry": 0.01, "Vzz_axis": "along b (towards a neighbouring Rh)"}}}, "ground_state": {"method": "r²SCAN", "program": "dft", "energy_above_hull_meV_per_atom": 0, "magnetic_order": "none"}, "notes_on_the_results": {"notes": ["By Löwdin's projections, P's p orbital along the axis of Vzz holds 1.23 electrons, and the two across it 1.18 each on average. These counts move charge from anions to cations, so they compare only between sites with like neighbours, and to about 0.03 electron. In our tests an imbalance of under 0.2 electron followed the gradient poorly.", "At Y, Rh1 and Rh2, a coarser mesh of k-points may change the gradient by up to a quarter, or by 0.04 × 10²¹ V/m² where it is small.", "Where the asymmetry is near 1, Vzz's sign and axis say little."]}, "run_times": {"this_property": ["r²SCAN single point with electric field gradients, 2 runs (8 atoms): 12 s (1,404 k-points) and 21 s (3,000 k-points) on 16 vCPUs (AMD EPYC).", "r²SCAN single point (8 atoms, 630 k-points): 29 s on 4 vCPUs (AMD EPYC).", "Together these used 11 vCPU-minutes."]}}